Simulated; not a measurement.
{"series": "Adsorption of the compounds MMe3 on fluorinated bixbyite In₂O₃(111), with 10.1 F per nm²", "what_changes": "the central atom M", "about": "These values are gathered from the members' own records, and the series may have further members that aren't given here. A pair of members is compared in the methods that have both. The methods disagree on it if two put it in opposite orders, each by more than any stated margin, and it's otherwise too close to tell if one is within that margin. Signs are counted likewise. A percentage is null where the mean size is within the margin. Agreement between methods doesn't show that they're right.", "quantities": [{"quantity": "adsorption energy, in eV", "methods_and_checks": ["Plane-wave PAW DFT, with one adsorbate in a periodic slab's cell. A learned potential proposed the poses, r²SCAN+rVV10 relaxed the best, and the other functionals took its lowest structure, which they relaxed again on metals and left as it was elsewhere, so another form may be lower in them. Each value is for the lowest structure found in which the adsorbate stays whole, counted from the clean slab and the free adsorbate, and is negative for binding. A member that reacted in every start, or in effect in its lowest structure, is missing. Reactions weren't searched for and no barrier was calculated, so a member with no remark on a lower product may be only metastable too. Members can also differ in their cell, as each one's coverage shows, and unlike surfaces in their slab's thickness and in how fully they're ended."], "members": [{"member": "AlMe3", "note": "0.6 per nm²; Al bonded to the surface's F at 1.76 Å, with 1 Al–C bond much stretched; counted from the monomer, though its vapour can be largely dimers; the search also met a lower product of a reaction, at -4.88 eV in r²SCAN+rVV10; that product may have a partly filled band, so its energy may depend more than usual on the coverage; its class is unchecked against measurements; its own record has a doubt", "rev-vdW-DF2": -1.98, "RPBE-D3": -1.78, "HSE06-D3": -2.22, "ωB97M-V": -2.18}, {"member": "GaMe3", "note": "0.6 per nm²; Ga bonded to the surface's F at 2.03 Å, with 1 In–F bond of the slab opened; the search also met a lower product of a reaction, at -2.47 eV in r²SCAN+rVV10; its class is unchecked against measurements", "r²SCAN+rVV10": -1.16, "rev-vdW-DF2": -0.87, "RPBE-D3": -0.7, "HSE06-D3": -1.18, "ωB97M-V": -1.04}, {"member": "InMe3", "note": "0.6 per nm²; In bonded to the surface's F at 2.15 Å, with 1 In–C bond much stretched; on a denser k-mesh than usual; this state may have a partly filled band, so its energy may depend more than usual on the coverage; the search also met a lower product of a reaction, at -2.18 eV in r²SCAN+rVV10; that product may have a partly filled band, so its energy may depend more than usual on the coverage; its class is unchecked against measurements; its own record has a doubt", "rev-vdW-DF2": -1.37, "RPBE-D3": -1.2}]}]}